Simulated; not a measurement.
{"formula": "Cs3SbAt", "space_group": "C2/m", "property": "Bader charges", "method": {"name": "r²SCAN+rVV10, with Bader's analysis of the density", "program": "our DFT code", "known_error": "In our tests on over 100 crystals, our DFT code's and VASP's mean charges of an element differed by 0.01 e in the median, and by about 0.3 e at most, in perchlorates, where our DFT code's match a calculation with all the electrons."}, "notes": ["Sites are numbered by element in the order of the structure's list, and are given only where an element's atoms differ by 0.05 e or more.", "A Bader charge is not an oxidation state: in a salt it's usually smaller, and in an alloy it also counts how the atoms share the space.", "Our own script averages the atoms' charges, and gives any maximum of the density on a bond between two like atoms of a non-metal or metalloid to those atoms.", "The values leave out spin–orbit coupling.", "The remaining notes are on the crystal's structure and ground state.", "Nearly all the compounds of At from which the hull is built are copies of like elements' compounds, so a missing competing phase is likelier than usual.", "Spin–orbit coupling, left out unless a result names it, is strong in At. In our r²SCAN tests it raised four astatides' formation energies by 0.2 eV per At atom, lowered KAtF₄'s by as much, and narrowed the astatides' gaps by up to 0.9 eV."], "caution": "The crystal's structure or ground state is in some doubt; see the notes after the results.", "structure": {"cell": {"a": 12.439, "b": 6.305, "c": 14.664, "beta": 108.43}, "sites": [["Cs", "4i", 0.1007, 0, 0.3552], ["Cs", "4i", 0.3141, 0, 0.1658], ["Cs", "4i", 0.3583, 0, 0.9123], ["Sb", "4i", 0.0426, 0, 0.9186], ["At", "4i", 0.2072, 0, 0.6383]], "relaxed_in": "r²SCAN+rVV10", "starting_structure": "a guess, made by putting other elements into another crystal's structure, with its cell estimated from like compounds, by learned potentials and a fit to DFT's volumes"}, "values": {"mean_charges_e": {"Cs": 0.7, "Sb": -1.3, "At": -0.81}, "charges_of_unlike_sites_e": {"Cs1": 0.76, "Cs2": 0.7, "Cs3": 0.65}, "mean_basin_volumes_Å3": {"Cs": 40.9, "Sb": 56.6, "At": 68.4}}, "ground_state": {"method": "r²SCAN+rVV10", "program": "our DFT code", "energy_above_hull_meV_per_atom": 34, "magnetic_order": "none"}, "notes_on_the_results": {"notes": ["The basins leave out 9% of the cell, where the density is under 0.001 electrons per bohr³.", "The remaining notes are on the crystal's structure and ground state.", "In r²SCAN+rVV10, a gap as narrow as this crystal's is often half the real one, or less."]}, "run_times": {"this_property": ["Our DFT code, r²SCAN+rVV10 single point with Bader charges (10 atoms, 72 k-points): 21 s on 16 vCPUs (Intel Xeon)."]}}